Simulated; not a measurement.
{"series": "Pairs of B on a site of Si with a defect on a site of Si in zircon-type HfSiO4, at the charge 0", "what_changes": "the partner", "about": "These values are gathered from the members' own records, and the series may have further members that aren't given here. A pair of members is compared in the methods that have both. The methods disagree on it if two put it in opposite orders, each by more than any stated margin, and it's otherwise too close to tell if one is within that margin. Signs are counted likewise. A percentage is null where the mean size is within the margin. Agreement between methods doesn't show that they're right.", "quantities": [{"quantity": "the relaxation volume, in Å³", "methods_and_checks": ["Plane-wave PAW DFT, from supercells' stresses, with each method on its own lattice. Against measurements, and as a share of their mean size, HSE06 missed the volumes of 12 dopants in Si, Ge, GaAs and diamond by 20% on average, the pressure shifts of 16 levels in Si, Ge, GaAs and InP by 19%, and the traceless dipoles of 6 defects in Si and diamond by 26%, with every clear sign right. Most of those levels' shifts are largely the band's own. No other host was checked, and so no oxide or nitride."], "members": [{"member": "Al on a site of Si", "HSE06": 3.6, "DD-r²SCAN": 3.1, "r²SCAN": 3.1, "HSEsol": 3.1}, {"member": "P on a site of Si", "HSE06": -8.6, "DD-r²SCAN": -8.6, "r²SCAN": -8.6, "HSEsol": -8.7}], "agreement": {"margin": 0.7, "all methods": {"on_each_member's_sign": {"agree": 2, "disagree": 0}, "on_each_pair's_order": {"agree": 1, "disagree": 0}}, "DD-r²SCAN against HSE06": {"on_each_member's_sign": {"agree": 2, "disagree": 0}, "on_each_pair's_order": {"agree": 1, "disagree": 0}, "mean_difference": -0.25, "mean_absolute_difference_as_percent_of_the_mean_size": 4.1, "mean_absolute_difference_in_changes_between_members_as_percent_of_their_mean_size": 4.1}, "r²SCAN against HSE06": {"on_each_member's_sign": {"agree": 2, "disagree": 0}, "on_each_pair's_order": {"agree": 1, "disagree": 0}, "mean_difference": -0.25, "mean_absolute_difference_as_percent_of_the_mean_size": 4.1, "mean_absolute_difference_in_changes_between_members_as_percent_of_their_mean_size": 4.1}, "HSEsol against HSE06": {"on_each_member's_sign": {"agree": 2, "disagree": 0}, "on_each_pair's_order": {"agree": 1, "disagree": 0}, "mean_difference": -0.3, "mean_absolute_difference_as_percent_of_the_mean_size": 4.9, "mean_absolute_difference_in_changes_between_members_as_percent_of_their_mean_size": 3.3}}}]}